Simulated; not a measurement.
{"property": "ideal shear strength", "host": "Co", "host_structure": "hcp", "load": "shear on (1 0 -1 0) along [0 0 0 1]", "series": ["Ideal strengths of hcp Co", "The ideal strength of hcp crystals in shear on (1 0 -1 0) along [0 0 0 1]"], "definition": "The crystal's (1 0 -1 0) planes, whose normal is z, are sheared evenly towards [0 0 0 1], which is x, with its atoms and the other five stresses relaxed. The ideal strength is the first peak of the true stress against the engineering strain, along a path that keeps the cell's periodicity and the symmetry that the load leaves. It is an upper bound for a crystal with no defects, and real ones usually fail far below it.", "method": "PBEsol, r²SCAN and RPBE each relaxed the crystal and followed its own path, in VASP 6.6.1 (a patched build), in a cell of 2 atoms with 17,496 k-points and Methfessel–Paxton smearing of 0.16 eV. All values are from plane waves to 600 eV and the PAW dataset Co_sv_GW. Stresses were corrected for the basis's Pulay stress. An optimiser of ours relaxed whatever the load's symmetry leaves free, until what was left should change the stress by about 1% or 0.02 GPa, though a point, even the peak, can be some 6% high where the crystal is about to give way. The highest point was then nudged, within that symmetry, and relaxed again more tightly. A fall of under 2% or 0.12 GPa isn't counted as a peak. The peak is the highest calculated point, so its strain can be off by half a step, and its stress can be about 2% low. The runs had collinear spin, from a ferromagnetic start. PBEsol's path was tested near its highest stress, and further back if it was unstable there. The test took the phonons by finite displacements (Phonopy), at the 8 wavevectors of a supercell of 16 atoms with 500 k-points, and long waves in every direction from the elastic constants under that stress. It misses instabilities at other wavevectors, and any that has healed by that strain. Wavevectors are in the conventional cell's reciprocal vectors. There is no spin–orbit coupling, zero-point motion or temperature.", "known_errors": "On the cases calculated so far, the main method missed its check against published measurements, most of them taken from abstracts or at second hand: a crystal's lowest limit in shear differed from the stress at an indenter's first pop-in by 38% (1.9 GPa) at the median of 22 crystals, and was the higher in 12, and the order was right in 83% of the pairs whose measurements differ by over 30%. In a sample of cases, a finer k-mesh with less smearing moved most peaks by under 1%, but several metals' by up to 7%. Where a curve pauses, the mesh can also decide whether that pause counts as the first peak, and so change the value severalfold. Single points in a second code, our DFT code, on the same structures gave most peak stresses within 2%, and all over 1 GPa within 6%. A metal's first slope is less certain than its peak. r²SCAN overstates ferromagnetic metals' moments, so PBEsol is the main method here.", "doubts": ["r²SCAN wrongly puts hcp Co 33 meV an atom above fcc, and in it the basal planes gain about 4 meV an atom by pairing up, even with no load. Where the load's symmetry allows, its path falls into that form, so an early peak of its own is probably the functional's fault."], "peak_stress_GPa": {"PBEsol": 8.46, "r2SCAN": 3.96, "RPBE": 5.8}, "agreement": "The methods span 4.5 GPa, or 74% of their mean size.", "strain_at_the_peak_percent": {"PBEsol": 9.7, "r2SCAN": 8.8, "RPBE": 8.8}, "how_the_path_ends": {"PBEsol, r2SCAN and RPBE": "The stress passes through a smooth peak."}, "earlier_instability": "In PBEsol no tested phonon or long wave is clearly unstable at a strain of 8.8%, where the stress is 98% of its highest.", "peak_stress_over_modulus_under_this_load_PBEsol": 0.075, "unstrained_crystal": {"space_group": "P6_3/mmc (194)", "conventional_cell_to_which_the_indices_refer": {"PBEsol": {"a_ang": 2.457, "c_ang": 3.969, "gamma": 120.0}, "r2SCAN": {"a_ang": 2.469, "c_ang": 4.014, "gamma": 120.0}, "RPBE": {"a_ang": 2.516, "c_ang": 4.071, "gamma": 120.0}}, "modulus_under_this_load_from_the_elastic_constants_PBEsol_GPa": 113, "the_same_from_a_parabola_through_the_path's_first_three_points_PBEsol_GPa": 114, "structure_PBEsol": {"cell_ang": [[0.0, 1.229, 2.128], [0.0, -2.457, 0.0], [3.969, 0.0, 0.0]], "atoms_ang": ["Co 0.992 -1.229 0.709", "Co 2.977 0.000 1.419"]}}, "path_PBEsol": {"columns": ["strain_percent", "stress_GPa", "energy_meV_per_atom", "volume_change_percent", "strain_along_z_percent", "the_Co–Co_bond_that_stretches_most_ang", "moment_muB_per_cell"], "rows": ["0.0 | 0.0 | 0.0 | 0.0 | 0.0 | 2.439 | 3.14", "1.4 | 1.58 | 0.7 | 0.0 | 0.0 | 2.456 | 3.14", "3.5 | 3.89 | 4.4 | 0.1 | 0.0 | 2.485 | 3.14", "7.0 | 7.21 | 17.2 | 0.3 | -0.3 | 2.548 | 3.15", "8.8 | 8.31 | 26.0 | 0.4 | -0.5 | 2.592 | 3.16", "9.7 | 8.46 | 31.1 | 0.5 | -0.8 | 2.623 | 3.16", "10.5 | 8.36 | 35.5 | 0.6 | -1.0 | 2.653 | 3.17", "10.9 | 8.15 | 37.8 | 0.7 | -1.2 | 2.671 | 3.18", "11.4 | 7.8 | 40.0 | 0.7 | -1.4 | 2.69 | 3.18", "12.2 | 6.77 | 44.2 | 0.8 | -1.9 | 2.731 | 3.2", "14.0 | 4.02 | 50.3 | 1.0 | -2.9 | 2.814 | 3.23"]}, "tests_of_stability_PBEsol": {"columns": ["strain_percent", "lowest_phonon", "stiffness_of_the_softest_long_wave_GPa"], "rows": ["8.8 | 1.70 THz at q = (0, 0, 0.5) | 34.5"]}, "path_r2SCAN_strain_percent_and_stress_GPa": "0.0 0.0; 1.4 0.92; 3.5 2.16; 5.2 3.01; 6.1 3.36; 7.0 3.67; 7.9 3.86; 8.8 3.96; 9.2 3.94; 9.6 3.78", "path_RPBE_strain_percent_and_stress_GPa": "0.0 0.0; 1.4 1.27; 3.5 3.11; 5.2 4.51; 6.1 5.1; 7.0 5.58; 8.8 5.8; 9.6 5.68; 10.5 5.3", "at_the_highest_stress_PBEsol": {"space_group": "C2/m (12)", "stresses_xx_yy_zz_yz_xz_xy_GPa_tension_positive": [-0.01, 0.0, -0.01, 0.0, 8.46, 0.0], "bonds_in_the_cell_with_their_lengths_unstrained_and_here_ang": ["1 Co–Co: 2.44 to 2.62", "2 Co–Co: 2.44 to 2.46", "2 Co–Co: 2.46 to 2.48", "4 Co–Co: 2.46 to 2.46", "2 Co–Co: 2.44 to 2.39", "1 Co–Co: 2.44 to 2.36"], "structure": {"cell_ang": [[0.206, 1.238, 2.111], [0.0, -2.475, 0.0], [3.991, 0.0, 0.0]], "atoms_ang": ["Co 1.079 -1.238 0.746", "Co 3.119 0.000 1.366"]}}, "run_times": ["PBEsol relaxation of the crystal, in VASP (2 atoms): 621 s on 16 vCPUs (AMD EPYC).", "PBEsol relaxations along the path, in VASP, 10 runs (2 atoms): 1,734 to 5,533 s each on 16 vCPUs (AMD EPYC, Intel Xeon).", "PBEsol phonons and stiffness of the unstrained crystal, in VASP (36 atoms): 15,939 s on 32 vCPUs (Intel Xeon).", "PBEsol phonons and stiffness of the strained crystal, in VASP (16 atoms): 14,591 s on 32 vCPUs (AMD EPYC).", "r²SCAN relaxation of the crystal, in VASP (2 atoms): 538 s on 16 vCPUs (AMD EPYC).", "r²SCAN relaxations along the path, in VASP, 11 runs (2 atoms): 1,730 to 19,850 s each on 16 vCPUs (AMD EPYC, Intel Xeon).", "RPBE relaxation of the crystal, in VASP (2 atoms): 219 s on 16 vCPUs (AMD EPYC).", "RPBE relaxations along the path, in VASP, 8 runs (2 atoms): 1,445 to 4,918 s each on 16 vCPUs (AMD EPYC, Intel Xeon)."]}